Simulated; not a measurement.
{"material": "I-42m Cu₂ZnGeSe₄(001) on P4₂/mbc PdSe(001)", "family": "junctions of semiconductors and insulators", "design": {"substrate": "PdSe", "film": "Cu2ZnGeSe4", "fit": 1}, "method": "One abrupt interface between two stoichiometric slabs in vacuum, at 0 K, with the film strained to the substrate. Indices are on the axes of each space group's standard setting. Each crystal was relaxed beforehand in r²SCAN+rVV10 in VASP. The learned potential PET-MAD ranked its faces and endings, and with D3 chose the arrangement, and but for magnetic metals and some other magnets set the film's thinning and inner displacements and each slab's far face, which DFT holds as they are. r²SCAN+rVV10 in our DFT code (PAW, 480 eV, dipole correction) relaxed up to 6 Å on each side of the interface, and the same atoms of each slab alone, for up to three pairs of endings. The values are those of the pair with the highest work of separation less the cost of its two cuts, which is the potential's less what the bare slabs gain in DFT. Band edges are those of the unstrained bulk crystals in HSE06, plus any spin–orbit shift from r²SCAN in VASP, lined up by the atoms' potentials in each slab's middle, and followed to the interface along any field there.", "check_against_measurements": {"summary": "The valence offsets were compared with published measurements on 103 pairs, whatever face was measured, and the conduction offsets on 40, many of them derived from measured gaps. They were 0.91 and 0.93 eV off (root mean square). Half of the valence offsets were within 0.38 eV, but 19 missed by over 1 eV, and the worst by 3.9 eV. Sorted afterwards, those with a face that is said to be made neutral by a partly filled plane, or with a warning of a field, did no better than predicting no change, and those with a gap of over 6 eV were about 1.2 eV off. The work and the dipole are unchecked. About a fifth of the library was added after this comparison: most of its magnets, ordered alloys and semimetals, every crystal of over 24 atoms, and those with Pr, Nd or a noble gas.", "properties": {"valence offset": {"bar": "missed, with a mean error in a change of 0.92 eV, against a bar of 0.35 and 1.76 for predicting no change", "least_change_taken_as_resolved": "0.95 eV"}, "conduction offset": {"bar": "missed, with a mean error in a change of 0.70 eV, against a bar of 0.35 and 1.42 for predicting no change", "least_change_taken_as_resolved": "0.95 eV"}}}, "warnings": ["Only those faces of PdSe that have small cells were tried, so it may have one of lower energy.", "Nothing tests how far the two crystals would react in time, or whether this interface could be grown. Other faces, endings or oxygen contents can give very different values."], "caution": "Some of these results are doubtful; see the notes after them.", "substrate": {"formula": "PdSe", "space_group": "P4_2/mbc", "lattice_lengths_A": [11.649, 11.649, 7.026], "face": "(001)", "cells_in_the_ending": 1, "outer_planes_before_relaxing": "Pd₄, Pd₄Se₈ at 1.7 Å, Se₄ at 1.9 Å (the cut goes through a plane of Pd₈, and leaves it partly filled, with Pd₄)", "on_the_relaxed_bare_face": "each element's outermost atom lies at a depth of 0.0 Å for Pd and 0.8 Å for Se", "hse06_gap_eV": 0.91, "r2scan_rvv10_gap_without_spin_orbit_coupling_eV": 0.36, "spin_orbit_coupling_included": true, "bare_ionisation_energy_eV": 5.81, "bare_electron_affinity_eV": 4.9}, "film": {"formula": "Cu2ZnGeSe4", "space_group": "I-42m", "lattice_lengths_A": [5.562, 5.562, 11.136], "face": "(001)", "cells_in_the_ending": 1, "outer_planes_before_relaxing": "Cu, Se₂ at 1.3 Å, ZnGe at 2.8 Å (the cut goes through a plane of Cu₂, and leaves it partly filled, with Cu)", "on_the_relaxed_bare_face": "each element's outermost atom lies at a depth of 0.0 Å for Cu, 0.1 Å for Se, 1.5 Å for Zn and 1.5 Å for Ge", "note": "The lattice lengths are the unstrained crystal's, and the bare levels the strained film's.", "hse06_gap_eV": 0.8, "r2scan_rvv10_gap_without_spin_orbit_coupling_eV": 0.11, "spin_orbit_coupling_included": true, "bare_ionisation_energy_eV": 5.29, "bare_electron_affinity_eV": 4.49}, "fit": "4 cells of Cu₂ZnGeSe₄(001) on 1 of PdSe(001), with [100] along [100], in 135.7 Å² and 296 atoms; the film is strained by +4.7% and +4.7% in the plane and −6.2% along its normal", "values": {"valence_offset_eV": 0.23, "conduction_offset_eV": 0.12, "work_of_separation_J_per_m2": 0.86, "shortest_distance_across_A": 2.4, "interface_dipole_eV": -0.29, "alignment": "between types I and II, as the two conduction edges are nearly level"}, "standard_errors": {}, "definitions": {"valence_offset_eV": "The film's valence edge less the substrate's.", "conduction_offset_eV": "The film's conduction edge less the substrate's.", "work_of_separation_J_per_m2": "The energy to part the interface into two relaxed slabs, with the film still strained.", "shortest_distance_across_A": "The shortest distance between an atom of the substrate and one of the film.", "interface_dipole_eV": "How far joining raises the film's levels against the substrate's, from where a common vacuum level puts them."}, "search": ["the learned potential PET-MAD, with D3's dispersion, relaxed 32 placings, and has a work of separation of 0.84 J/m² for this one", "PdSe ends, before relaxing and in one cell of its face, in Pd₄, Pd₄Se₈ at 1.7 Å, Se₄ at 1.9 Å (the cut goes through a plane of Pd₈, and leaves it partly filled, with Pd₄)", "Cu₂ZnGeSe₄ ends, before relaxing and in one cell of its face, in Cu, Se₂ at 1.3 Å, ZnGe at 2.8 Å (the cut goes through a plane of Cu₂, and leaves it partly filled, with Cu)"], "other_endings": [], "bonding": "shortest distance across 2.40 Å (Cu–Se, the film's atom first); contacts within 1.17 times their covalent radii and 0.7 Å of both atoms' shortest: Cu–Se 3.7 per nm² at 2.40–2.49 Å, Se–Pd 3.7 per nm² at 2.58–2.65 Å, Cu–Pd 3.7 per nm² at 2.60–2.78 Å, Zn–Pd 0.7 per nm² at 3.04 Å", "structure": {"cell_A": [[11.649, 0.0, 0.0], [0.0, 11.649, 0.0], [0.0, 0.0, 57.6]], "symbols": "Pd Pd Pd Pd Se Se Se Se Pd Pd Pd Pd Se Se Se Se Se Se Se Se Pd Pd Pd Pd Pd Pd Pd Pd Se Se Se Se Pd Pd Pd Pd Se Se Se Se Se Se Se Se Pd Pd Pd Pd Pd Pd Pd Pd Se Se Se Se Pd Pd Pd Pd Se Se Se Se Se Se Se Se Pd Pd Pd Pd Pd Pd Pd Pd Se Se Se Se Pd Pd Pd Pd Se Se Se Se Se Se Se Se Pd Pd Pd Pd Pd Pd Pd Pd Se Se Se Se Pd Pd Pd Pd Se Se Se Se Se Se Se Se Pd Pd Pd Pd Pd Pd Pd Pd Se Se Se Se Pd Pd Pd Pd Se Se Se Se Se Se Se Se Pd Pd Pd Pd Pd Pd Pd Pd Se Se Se Se Pd Pd Pd Pd Se Se Se Se Se Se Se Se Pd Pd Pd Pd Cu Se Se Zn Ge Se Se Cu Cu Se Se Zn Ge Se Se Cu Cu Se Se Zn Ge Se Se Cu Cu Se Se Zn Ge Se Se Cu Cu Se Se Zn Ge Se Se Cu Cu Se Se Zn Ge Se Se Cu Cu Se Se Zn Ge Se Se Cu Cu Se Se Zn Ge Se Se Cu Cu Se Se Zn Ge Se Se Cu Cu Se Se Zn Ge Se Se Cu Cu Se Se Zn Ge Se Se Cu Cu Se Se Zn Ge Se Se Cu Cu Se Se Zn Ge Se Se Cu Cu Se Se Zn Ge Se Se Cu Cu Se Se Zn Ge Se Se Cu Cu Se Se Zn Ge Se Se Cu", "substrate_atoms": 168, "positions_from_the_learned_potential_A": [[1.31, 11.26, 6.74], [10.36, 0.35, 6.73], [3.19, 8.98, 7.11], [8.45, 2.61, 7.09], [9.54, 10.09, 7.89], [2.1, 1.54, 7.89], [7.83, 4.78, 7.85], [3.82, 6.82, 7.87], [1.35, 7.05, 8.1], [7.15, 10.22, 8.18], [10.29, 4.55, 8.08], [4.48, 1.41, 8.2], [4.73, 10.58, 8.0], [10.53, 6.95, 7.83], [6.91, 1.04, 8.03], [1.12, 4.65, 7.82], [1.15, 9.5, 8.28], [10.49, 2.1, 8.27], [4.58, 3.84, 8.14], [7.07, 7.78, 8.13], [11.02, 10.09, 9.85], [0.62, 1.55, 9.85], [5.3, 7.3, 9.78], [6.36, 4.33, 9.77], [8.98, 7.45, 9.69], [2.67, 4.2, 9.68], [3.09, 9.99, 9.78], [8.55, 1.65, 9.78], [10.39, 2.06, 11.39], [1.26, 9.58, 11.39], [7.14, 7.87, 11.31], [4.52, 3.78, 11.31], [10.33, 4.51, 11.53], [4.52, 1.33, 11.48], [1.32, 7.13, 11.53], [7.12, 10.32, 11.49], [6.96, 1.12, 11.52], [1.12, 4.69, 11.49], [4.68, 10.52, 11.51], [10.53, 6.96, 11.49], [2.11, 1.28, 11.73], [9.54, 10.37, 11.74], [3.77, 7.1, 11.7], [7.88, 4.55, 11.7], [1.51, 11.12, 13.27], [10.14, 0.53, 13.27], [7.34, 6.35, 13.27], [4.31, 5.3, 13.27], [4.16, 8.95, 13.27], [7.48, 2.7, 13.27], [9.99, 8.52, 13.27], [1.66, 3.13, 13.27], [9.59, 10.37, 14.85], [2.06, 1.28, 14.85], [7.89, 4.54, 14.85], [3.76, 7.1, 14.85], [1.31, 7.14, 15.02], [7.14, 10.33, 15.02], [10.33, 4.51, 15.02], [4.51, 1.31, 15.02], [4.7, 10.52, 15.02], [10.52, 6.95, 15.02], [6.95, 1.12, 15.02], [1.12, 4.7, 15.02], [1.28, 9.59, 15.2], [10.37, 2.06, 15.2], [4.54, 3.76, 15.2], [7.1, 7.89, 15.2], [11.12, 10.14, 16.78], [0.53, 1.51, 16.78], [5.3, 7.34, 16.78], [6.35, 4.31, 16.78], [8.95, 7.48, 16.78], [2.7, 4.16, 16.78], [3.13, 9.99, 16.78], [8.52, 1.66, 16.78], [10.37, 2.06, 18.36], [1.28, 9.59, 18.36], [7.1, 7.89, 18.36], [4.54, 3.76, 18.36], [10.33, 4.51, 18.54], [4.51, 1.31, 18.54], [1.31, 7.14, 18.54], [7.14, 10.33, 18.54], [6.95, 1.12, 18.54], [1.12, 4.7, 18.54], [4.7, 10.52, 18.54], [10.52, 6.95, 18.54], [2.06, 1.28, 18.71], [9.59, 10.37, 18.71], [3.76, 7.1, 18.71], [7.89, 4.54, 18.71], [1.51, 11.12, 20.29], [10.14, 0.53, 20.29], [7.34, 6.35, 20.29], [4.31, 5.3, 20.29], [4.16, 8.95, 20.29], [7.48, 2.7, 20.29], [9.99, 8.52, 20.29], [1.66, 3.13, 20.29], [9.59, 10.37, 21.87], [2.06, 1.28, 21.87], [7.89, 4.54, 21.87], [3.76, 7.1, 21.87], [1.31, 7.14, 22.05], [7.14, 10.33, 22.05], [10.33, 4.51, 22.05], [4.51, 1.31, 22.05], [4.7, 10.52, 22.05], [10.52, 6.95, 22.05], [6.95, 1.12, 22.05], [1.12, 4.7, 22.05], [1.28, 9.59, 22.23], [10.37, 2.06, 22.23], [4.54, 3.76, 22.23], [7.1, 7.89, 22.23], [11.12, 10.14, 23.81], [0.53, 1.51, 23.81], [5.3, 7.34, 23.81], [6.35, 4.31, 23.81], [8.95, 7.48, 23.81], [2.7, 4.16, 23.81], [3.13, 9.99, 23.81], [8.52, 1.66, 23.81], [10.37, 2.04, 25.4], [1.28, 9.62, 25.38], [7.12, 7.88, 25.34], [4.54, 3.74, 25.37], [10.33, 4.48, 25.62], [4.48, 1.32, 25.57], [1.31, 7.17, 25.57], [7.12, 10.31, 25.53], [6.91, 1.09, 25.5], [1.13, 4.73, 25.59], [4.68, 10.52, 25.56], [10.52, 6.93, 25.57], [2.04, 1.39, 25.76], [9.57, 10.36, 25.71], [3.76, 7.07, 25.7], [7.87, 4.44, 25.78], [1.46, 11.22, 27.27], [10.04, 0.52, 27.32], [7.42, 6.4, 27.2], [4.22, 5.23, 27.3], [4.19, 8.9, 27.27], [7.48, 2.5, 27.33], [9.97, 8.49, 27.31], [1.63, 3.2, 27.41], [9.49, 10.33, 28.91], [1.96, 1.3, 28.94], [8.14, 3.94, 29.17], [3.73, 7.1, 28.83], [1.25, 7.21, 28.94], [7.03, 10.2, 29.02], [10.48, 4.49, 28.74], [4.41, 1.28, 28.97], [4.53, 10.46, 29.1], [10.48, 6.95, 29.08], [6.84, 0.97, 29.13], [1.21, 4.79, 29.28], [1.05, 9.68, 29.1], [10.58, 2.03, 29.2], [4.42, 3.69, 29.27], [7.27, 7.71, 29.23], [5.24, 7.52, 30.71], [6.23, 5.37, 29.33], [2.93, 9.35, 30.64], [8.68, 2.11, 30.77], [8.35, 7.34, 50.87], [6.84, 5.69, 50.76], [4.04, 8.97, 50.76], [5.44, 7.33, 49.4], [8.36, 10.24, 49.35], [6.94, 8.82, 47.96], [3.95, 5.84, 47.96], [5.44, 10.24, 46.72], [8.35, 7.33, 46.72], [4.02, 8.75, 45.48], [6.86, 5.92, 45.48], [8.35, 10.25, 44.11], [5.44, 7.33, 44.11], [4.03, 5.91, 42.74], [6.86, 8.75, 42.74], [8.35, 7.33, 41.5], [5.44, 10.24, 41.5], [6.93, 5.84, 40.26], [3.95, 8.83, 40.26], [5.44, 7.34, 38.89], [8.36, 10.25, 38.89], [6.94, 8.82, 37.52], [3.95, 5.84, 37.52], [5.45, 10.25, 36.28], [8.39, 7.37, 36.26], [3.97, 8.81, 35.05], [6.87, 5.91, 35.1], [2.41, 4.28, 33.68], [5.4, 7.32, 33.8], [3.86, 6.07, 32.42], [6.91, 8.59, 32.41], [5.15, 4.37, 31.5], [2.52, 7.34, 50.87], [1.02, 5.69, 50.76], [9.86, 8.97, 50.76], [11.27, 7.33, 49.4], [2.53, 10.24, 49.35], [1.12, 8.82, 47.96], [9.77, 5.84, 47.96], [11.27, 10.24, 46.72], [2.53, 7.33, 46.72], [9.84, 8.75, 45.48], [1.04, 5.92, 45.48], [2.53, 10.25, 44.11], [11.27, 7.33, 44.11], [9.85, 5.91, 42.74], [1.04, 8.75, 42.74], [2.53, 7.33, 41.5], [11.27, 10.24, 41.5], [1.11, 5.84, 40.26], [9.77, 8.83, 40.26], [11.27, 7.34, 38.89], [2.53, 10.25, 38.89], [1.12, 8.82, 37.52], [9.78, 5.84, 37.52], [11.26, 10.23, 36.25], [2.53, 7.34, 36.27], [9.86, 8.75, 34.97], [1.04, 5.91, 35.03], [8.45, 4.49, 33.67], [11.28, 7.27, 33.58], [9.86, 5.89, 32.22], [0.89, 8.91, 32.22], [11.41, 4.39, 31.24], [8.35, 1.52, 50.87], [6.84, 11.52, 50.76], [4.04, 3.15, 50.76], [5.44, 1.51, 49.4], [8.36, 4.42, 49.35], [6.94, 3.0, 47.96], [3.95, 0.02, 47.96], [5.44, 4.42, 46.72], [8.35, 1.5, 46.72], [4.02, 2.92, 45.48], [6.86, 0.09, 45.48], [8.35, 4.42, 44.11], [5.44, 1.51, 44.11], [4.03, 0.09, 42.74], [6.86, 2.93, 42.74], [8.35, 1.5, 41.5], [5.44, 4.42, 41.5], [6.93, 0.01, 40.26], [3.95, 3.0, 40.26], [5.44, 1.51, 38.89], [8.36, 4.42, 38.89], [6.94, 3.0, 37.52], [3.95, 0.02, 37.52], [5.44, 4.41, 36.3], [8.37, 1.52, 36.27], [4.05, 2.92, 35.05], [6.9, 0.07, 35.04], [2.56, 10.3, 33.52], [5.46, 1.48, 33.66], [4.04, 0.2, 32.23], [6.88, 3.01, 32.36], [5.43, 10.11, 31.4], [2.52, 1.52, 50.87], [1.02, 11.52, 50.76], [9.86, 3.15, 50.76], [11.27, 1.51, 49.4], [2.53, 4.42, 49.35], [1.12, 3.0, 47.96], [9.77, 0.02, 47.96], [11.27, 4.42, 46.72], [2.53, 1.5, 46.72], [9.84, 2.92, 45.48], [1.04, 0.09, 45.48], [2.53, 4.42, 44.11], [11.27, 1.51, 44.11], [9.85, 0.09, 42.74], [1.04, 2.93, 42.74], [2.53, 1.5, 41.5], [11.27, 4.42, 41.5], [1.11, 0.01, 40.26], [9.77, 3.0, 40.26], [11.27, 1.51, 38.89], [2.53, 4.42, 38.89], [1.12, 3.0, 37.52], [9.78, 0.02, 37.52], [11.27, 4.42, 36.27], [2.52, 1.5, 36.25], [9.88, 2.9, 35.02], [1.03, 0.08, 35.0], [8.43, 10.35, 33.62], [11.32, 1.53, 33.61], [9.82, 0.21, 32.14], [1.15, 2.76, 32.22], [11.07, 10.32, 30.75]], "relaxed_positions_A": [[1.31, 11.26, 6.74], [10.36, 0.35, 6.73], [3.19, 8.98, 7.11], [8.45, 2.61, 7.09], [9.54, 10.09, 7.89], [2.1, 1.54, 7.89], [7.83, 4.78, 7.85], [3.82, 6.82, 7.87], [1.35, 7.05, 8.1], [7.15, 10.22, 8.18], [10.29, 4.55, 8.08], [4.48, 1.41, 8.2], [4.73, 10.58, 8.0], [10.53, 6.95, 7.83], [6.91, 1.04, 8.03], [1.12, 4.65, 7.82], [1.15, 9.5, 8.28], [10.49, 2.1, 8.27], [4.58, 3.84, 8.14], [7.07, 7.78, 8.13], [11.02, 10.09, 9.85], [0.62, 1.55, 9.85], [5.3, 7.3, 9.78], [6.36, 4.33, 9.77], [8.98, 7.45, 9.69], [2.67, 4.2, 9.68], [3.09, 9.99, 9.78], [8.55, 1.65, 9.78], [10.39, 2.06, 11.39], [1.26, 9.58, 11.39], [7.14, 7.87, 11.31], [4.52, 3.78, 11.31], [10.33, 4.51, 11.53], [4.52, 1.33, 11.48], [1.32, 7.13, 11.53], [7.12, 10.32, 11.49], [6.96, 1.12, 11.52], [1.12, 4.69, 11.49], [4.68, 10.52, 11.51], [10.53, 6.96, 11.49], [2.11, 1.28, 11.73], [9.54, 10.37, 11.74], [3.77, 7.1, 11.7], [7.88, 4.55, 11.7], [1.51, 11.12, 13.27], [10.14, 0.53, 13.27], [7.34, 6.35, 13.27], [4.31, 5.3, 13.27], [4.16, 8.95, 13.27], [7.48, 2.7, 13.27], [9.99, 8.52, 13.27], [1.66, 3.13, 13.27], [9.59, 10.37, 14.85], [2.06, 1.28, 14.85], [7.89, 4.54, 14.85], [3.76, 7.1, 14.85], [1.31, 7.14, 15.02], [7.14, 10.33, 15.02], [10.33, 4.51, 15.02], [4.51, 1.31, 15.02], [4.7, 10.52, 15.02], [10.52, 6.95, 15.02], [6.95, 1.12, 15.02], [1.12, 4.7, 15.02], [1.28, 9.59, 15.2], [10.37, 2.06, 15.2], [4.54, 3.76, 15.2], [7.1, 7.89, 15.2], [11.12, 10.14, 16.78], [0.53, 1.51, 16.78], [5.3, 7.34, 16.78], [6.35, 4.31, 16.78], [8.95, 7.48, 16.78], [2.7, 4.16, 16.78], [3.13, 9.99, 16.78], [8.52, 1.66, 16.78], [10.37, 2.06, 18.36], [1.28, 9.59, 18.36], [7.1, 7.89, 18.36], [4.54, 3.76, 18.36], [10.33, 4.51, 18.54], [4.51, 1.31, 18.54], [1.31, 7.14, 18.54], [7.14, 10.33, 18.54], [6.95, 1.12, 18.54], [1.12, 4.7, 18.54], [4.7, 10.52, 18.54], [10.52, 6.95, 18.54], [2.06, 1.28, 18.71], [9.59, 10.37, 18.71], [3.76, 7.1, 18.71], [7.89, 4.54, 18.71], [1.51, 11.12, 20.29], [10.14, 0.53, 20.29], [7.34, 6.35, 20.29], [4.31, 5.3, 20.29], [4.16, 8.95, 20.29], [7.48, 2.7, 20.29], [9.99, 8.52, 20.29], [1.66, 3.13, 20.29], [9.59, 10.37, 21.87], [2.06, 1.28, 21.87], [7.89, 4.54, 21.87], [3.76, 7.1, 21.87], [1.31, 7.14, 22.05], [7.14, 10.33, 22.05], [10.33, 4.51, 22.05], [4.51, 1.31, 22.05], [4.7, 10.52, 22.05], [10.52, 6.95, 22.05], [6.95, 1.12, 22.05], [1.12, 4.7, 22.05], [1.28, 9.59, 22.23], [10.37, 2.06, 22.23], [4.54, 3.76, 22.23], [7.1, 7.89, 22.23], [11.12, 10.14, 23.81], [0.53, 1.51, 23.81], [5.3, 7.34, 23.81], [6.35, 4.31, 23.81], [8.95, 7.48, 23.81], [2.7, 4.16, 23.81], [3.13, 9.99, 23.81], [8.52, 1.66, 23.81], [10.36, 2.05, 25.41], [1.27, 9.63, 25.4], [7.12, 7.87, 25.33], [4.54, 3.76, 25.37], [10.32, 4.49, 25.65], [4.49, 1.34, 25.6], [1.29, 7.17, 25.56], [7.12, 10.31, 25.55], [6.91, 1.07, 25.5], [1.12, 4.73, 25.6], [4.68, 10.54, 25.55], [10.5, 6.93, 25.58], [2.05, 1.41, 25.79], [9.57, 10.35, 25.74], [3.74, 7.1, 25.69], [7.85, 4.42, 25.81], [1.5, 11.24, 27.3], [10.07, 0.52, 27.35], [7.12, 6.32, 27.17], [4.28, 5.28, 27.3], [4.16, 8.94, 27.26], [7.52, 2.45, 27.36], [10.0, 8.5, 27.33], [1.65, 3.24, 27.44], [9.51, 10.33, 28.91], [2.04, 1.34, 28.94], [8.24, 3.89, 29.16], [3.68, 7.13, 28.78], [1.23, 7.25, 28.98], [7.04, 10.2, 29.05], [10.55, 4.48, 28.73], [4.5, 1.33, 28.94], [4.53, 10.51, 29.08], [10.48, 6.93, 29.09], [6.9, 0.96, 29.2], [1.26, 4.83, 29.34], [1.07, 9.71, 29.15], [10.65, 2.02, 29.22], [4.56, 3.75, 29.26], [7.12, 7.73, 29.1], [5.18, 7.51, 30.63], [6.43, 5.35, 29.55], [2.94, 9.41, 30.69], [8.74, 2.12, 30.8], [8.35, 7.33, 50.89], [6.84, 5.68, 50.77], [4.04, 8.96, 50.78], [5.44, 7.33, 49.42], [8.35, 10.24, 49.36], [6.94, 8.81, 47.98], [3.95, 5.83, 47.98], [5.44, 10.23, 46.74], [8.35, 7.32, 46.74], [4.02, 8.74, 45.5], [6.86, 5.91, 45.5], [8.35, 10.24, 44.13], [5.44, 7.33, 44.13], [4.03, 5.9, 42.76], [6.86, 8.74, 42.76], [8.35, 7.32, 41.52], [5.44, 10.23, 41.52], [6.93, 5.83, 40.28], [3.95, 8.82, 40.28], [5.44, 7.33, 38.91], [8.36, 10.24, 38.91], [6.94, 8.82, 37.53], [3.95, 5.83, 37.53], [5.45, 10.24, 36.3], [8.38, 7.35, 36.28], [3.97, 8.8, 35.08], [6.87, 5.89, 35.11], [2.39, 4.28, 33.72], [5.41, 7.32, 33.83], [3.89, 6.09, 32.42], [6.89, 8.55, 32.37], [5.12, 4.32, 31.54], [2.52, 7.33, 50.89], [1.02, 5.68, 50.77], [9.86, 8.96, 50.78], [11.27, 7.33, 49.42], [2.53, 10.24, 49.36], [1.12, 8.81, 47.98], [9.77, 5.83, 47.98], [11.26, 10.23, 46.74], [2.53, 7.32, 46.74], [9.84, 8.74, 45.5], [1.04, 5.91, 45.5], [2.53, 10.24, 44.13], [11.27, 7.33, 44.13], [9.85, 5.9, 42.76], [1.04, 8.74, 42.76], [2.53, 7.32, 41.52], [11.26, 10.23, 41.52], [1.11, 5.83, 40.28], [9.77, 8.82, 40.28], [11.26, 7.33, 38.91], [2.53, 10.24, 38.91], [1.11, 8.82, 37.53], [9.78, 5.83, 37.53], [11.25, 10.21, 36.27], [2.53, 7.33, 36.3], [9.85, 8.74, 34.97], [1.04, 5.9, 35.07], [8.44, 4.46, 33.7], [11.29, 7.26, 33.59], [9.85, 5.86, 32.25], [0.87, 8.94, 32.24], [11.38, 4.36, 31.24], [8.35, 1.51, 50.89], [6.84, 11.51, 50.77], [4.04, 3.14, 50.78], [5.44, 1.5, 49.42], [8.35, 4.41, 49.36], [6.94, 2.99, 47.98], [3.95, 0.01, 47.98], [5.44, 4.41, 46.74], [8.35, 1.5, 46.74], [4.02, 2.92, 45.5], [6.86, 0.08, 45.5], [8.35, 4.41, 44.13], [5.44, 1.5, 44.13], [4.03, 0.08, 42.76], [6.86, 2.92, 42.76], [8.35, 1.5, 41.52], [5.44, 4.41, 41.52], [6.93, 0.0, 40.28], [3.95, 2.99, 40.28], [5.44, 1.5, 38.91], [8.36, 4.41, 38.91], [6.94, 2.99, 37.53], [3.95, 0.01, 37.53], [5.43, 4.4, 36.32], [8.36, 1.5, 36.3], [4.05, 2.92, 35.06], [6.9, 0.05, 35.06], [2.53, 10.29, 33.57], [5.46, 1.45, 33.69], [4.04, 0.16, 32.26], [6.88, 2.97, 32.39], [5.48, 10.14, 31.35], [2.52, 1.51, 50.89], [1.02, 11.51, 50.77], [9.86, 3.14, 50.78], [11.27, 1.5, 49.42], [2.53, 4.41, 49.36], [1.12, 2.99, 47.98], [9.77, 0.01, 47.98], [11.26, 4.41, 46.74], [2.53, 1.5, 46.74], [9.84, 2.92, 45.5], [1.04, 0.08, 45.5], [2.53, 4.41, 44.13], [11.27, 1.5, 44.13], [9.85, 0.08, 42.76], [1.04, 2.92, 42.76], [2.53, 1.5, 41.52], [11.26, 4.41, 41.52], [1.11, 0.0, 40.28], [9.77, 2.99, 40.28], [11.26, 1.5, 38.91], [2.53, 4.41, 38.91], [1.11, 2.99, 37.53], [9.78, 0.01, 37.53], [11.27, 4.41, 36.3], [2.52, 1.49, 36.27], [9.87, 2.9, 35.06], [1.02, 0.07, 35.04], [8.42, 10.32, 33.62], [11.31, 1.54, 33.66], [9.82, 0.22, 32.18], [1.14, 2.77, 32.25], [11.05, 10.35, 30.75]], "largest_force_eV_per_A": 0.038}, "notes_on_the_results": {"known_limit": "Our DFT code often warns that a k-mesh, which is shifted off Γ, lacks the crystal's symmetry. For 107 bulk crystals with that warning, the HSE06 gaps were within 0.1 eV of VASP's. Its effect on the slabs is untested. ", "warnings": ["Alone, the slab of PdSe has states deep in its gap, as a face that isn't fully reconstructed does. Its bare levels, the dipole and the work may therefore be far from a real surface's, and so may the line-up where the crystals hardly bond.", "Cu₂ZnGeSe₄'s bare levels, and so the dipole, are those of its partly filled plane, and may be far from a real surface's. So may the line-up, where the crystals hardly bond.", "The joined cell has rearranged, moving an atom of Pd in PdSe by 1.7 Å, and another search could end elsewhere.", "Alone, the slab of PdSe has rearranged, moving an atom of Pd by 2.1 Å. Its bare levels are that slab's, and the work is measured against it."]}, "run_times": ["structure search with the learned potential PET-MAD and D3 (296 atoms): 1,355 s on 16 vCPUs (AMD EPYC).", "r²SCAN+rVV10 potentials and edges of a bulk crystal in our DFT code, 2 runs (8 to 48 atoms): 9 to 15 s each on 16 vCPUs (AMD EPYC, Intel Xeon).", "HSE06 band edges of a bulk crystal in our DFT code (48 atoms): 32 s on 60 vCPUs (AMD EPYC).", "HSE06 band edges of a bulk crystal in our DFT code (8 atoms): 12 s on 16 vCPUs (AMD EPYC).", "r²SCAN+rVV10 relaxation of a slab in our DFT code (296 atoms): 1,007 s on 60 vCPUs (AMD EPYC).", "r²SCAN+rVV10 single point of a slab in our DFT code (296 atoms): 257 s on 60 vCPUs (AMD EPYC).", "r²SCAN+rVV10 relaxation of a slab in our DFT code, 2 runs (128 to 168 atoms): 120 to 824 s each on 16 vCPUs (AMD EPYC).", "r²SCAN+rVV10 single point of a slab in our DFT code, 2 runs (128 to 168 atoms): 125 to 276 s each on 16 vCPUs (AMD EPYC, Intel Xeon).", "r²SCAN+rVV10 relaxation of a slab in our DFT code, with no result as it stopped with an error, 2 runs: 294 to 411 s each on 16 vCPUs (AMD EPYC, Intel Xeon).", "r²SCAN+rVV10 single point of a slab in our DFT code, with no result as it stopped with an error, 2 runs: 323 to 440 s each on 16 vCPUs (AMD EPYC, Intel Xeon)."]}